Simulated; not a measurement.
{"formula": "Tl2RaO2", "space_group": "R-3m", "property": "band gap", "method": {"name": "HSE06, without phonons or spin–orbit coupling, but for the values that name the coupling", "program": "dft", "known_error": "In our tests on 150 semiconductors to which it gave 1 to 4 eV, HSE06 missed the measured gap by 0.3 eV on average, and was up to about 1 eV too narrow in ionic ones."}, "notes": ["HSE06's band edges were sought on its k-mesh, at points where the ground state's bands lie at or near their edges, and where its own levels pointed to a narrower gap. So a place that symmetry doesn't fix is usually taken from those bands, and is only rough.", "The change that spin–orbit coupling makes to the gap is from HSE06 made self-consistent with it.", "In our tests on 16 gaps under 4 eV, HSE06 with the coupling was 0.2 eV narrower than measured on average, and it can be 1 eV narrower in an ionic crystal.", "Coordinates of k are in the reciprocal axes of the conventional cell.", "The remaining notes are on the crystal's structure and ground state.", "Nearly all the compounds of Ra from which the hull is built are copies of like elements' compounds, so a missing competing phase is likelier than usual."], "structure": {"cell": {"a": 3.819, "c": 27.429}, "sites": [["Tl", "6c", 0, 0, 0.2209], ["Ra", "3a", 0, 0, 0], ["O", "6c", 0, 0, 0.3933]], "relaxed_in": "r²SCAN+rVV10", "starting_structure": "a guess, made by putting other elements into another crystal's structure, with its cell estimated from like compounds, by learned potentials and a fit to DFT's volumes"}, "values": {"band_gap_eV": 2.02, "gap_type": "indirect", "valence_top_at": "near k = (0, 0.28, 1.11)", "conduction_bottom_at": "Γ", "least_direct_gap_eV": 2.24, "least_direct_gap_at": "Γ", "band_gap_with_spin_orbit_eV": 1.9, "least_direct_gap_with_spin_orbit_eV": 2.13}, "ground_state": {"method": "r²SCAN+rVV10", "program": "dft", "energy_above_hull_meV_per_atom": 14, "band_gap_eV": 1.59, "band_gap_with_spin_orbit_eV": 1.49, "magnetic_order": "none"}, "run_times": {"this_property": ["HSE06 single point with band energies, 2 runs (5 atoms): 10 s (49 k-points, bands at 1 k-point) and 15 s (100 k-points, bands at 5 k-points) on 16 vCPUs (Intel Xeon).", "HSE06+SOC single point with band energies (5 atoms, 49 k-points, bands at 1 k-point): 3.0 min on 32 vCPUs (Intel Xeon).", "Together these used 1.7 vCPU-hours."]}}